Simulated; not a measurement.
{"formula": "La3O2N", "space_group": "Fddd", "property": "plasma frequency and Fermi velocity", "method": {"name": "r²SCAN", "program": "The DFT code and BoltzTraP2 26.3.1", "known_error": "In our tests on 28 metals, its plasma frequencies missed the measured ones by 13% in the median and were mostly too high, most of all in the magnets Fe and FeSn, at 1.7 and 2.6 times the measured."}, "notes": ["BoltzTraP2 interpolated the bands from 1513 irreducible k-points. The sums over the Fermi surface are at 300 K, without spin–orbit coupling. The plasma frequency is Drude's, unscreened. All electrons are taken to have one mean free path λ, which isn't calculated. Correlations that make electrons heavier are left out."], "caution": "The crystal's structure or ground state is in some doubt; see the notes after the results.", "structure": {"origin_choice": 2, "cell": {"a": 7.339, "b": 10.393, "c": 22.061}, "sites": [["La", "16e", 0.3713, 0.125, 0.125], ["La", "32h", 0.1232, 0.3728, 0.2091], ["O", "16g", 0.125, 0.125, 0.3735], ["O", "16g", 0.125, 0.125, 0.5401], ["N", "16g", 0.125, 0.125, 0.0419]], "relaxed_in": "r²SCAN", "starting_structure": "a guess, made by putting other elements into another crystal's structure, and relaxing or resizing it with learned potentials"}, "values": {"plasma_frequency_eV": 4.92, "rms_fermi_velocity_1e5_m_per_s": 6.89, "resistivity_times_mean_free_path_1e-16_ohm_m2": 14.8, "lowest_plasma_frequency_eV": 4.89, "highest_plasma_frequency_eV": 4.95, "resistivity_times_mean_free_path_along_best_axis_1e-16_ohm_m2": 14.5, "resistivity_times_mean_free_path_along_worst_axis_1e-16_ohm_m2": 14.9}, "ground_state": {"method": "r²SCAN", "program": "dft", "energy_above_hull_meV_per_atom": 0, "magnetic_order": "none"}, "notes_on_the_results": {"notes": ["The plasma frequency is 4.95 eV along c, 4.92 along b and 4.89 along a, with a root mean square of 4.92. On their own k-mesh, these sums have 0.34 states per eV and atom at the Fermi level.", "The resistivity times λ is 14.5 × 10⁻¹⁶ Ω m² along a, 14.9 along b and 14.9 along c, with a harmonic mean of 14.8.", "The remaining notes are on the crystal's structure and ground state.", "Learned potentials relaxed some other structures of this formula and put them higher, and DFT didn't calculate them, so one may still be lower."]}, "run_times": {"this_property": ["r²SCAN single point with band energies, 10 runs (24 atoms, 135 k-points): from 23 s (bands at 40 k-points) to 2.1 min (bands at 320 k-points) on 16 vCPUs (AMD EPYC), summing to 14 min.", "BoltzTraP2, band interpolation and Boltzmann transport, 5 runs (24 atoms): from 5 s (9 bands, 40 irreducible k-points) to 15 s (10 bands, 1,513 irreducible k-points) on 4 vCPUs (AMD EPYC), summing to 40 s.", "Together these used 3.9 vCPU-hours."]}}